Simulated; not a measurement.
{"formula": "Sr2Ag5Al5", "space_group": "Amm2", "property": "plasma frequency and Fermi velocity", "method": {"name": "r²SCAN", "program": "The DFT code and BoltzTraP2 26.3.1", "known_error": "In our tests on 28 metals, its plasma frequencies missed the measured ones by 13% in the median and were mostly too high, most of all in the magnets Fe and FeSn, at 1.7 and 2.6 times the measured."}, "notes": ["BoltzTraP2 interpolated the bands from 360 irreducible k-points. The sums over the Fermi surface are at 300 K, without spin–orbit coupling. The plasma frequency is Drude's, unscreened. All electrons are taken to have one mean free path λ, which isn't calculated. Correlations that make electrons heavier are left out."], "caution": "The crystal's structure or ground state is in some doubt; see the notes after the results.", "values": {"plasma_frequency_eV": 3.14, "rms_fermi_velocity_1e5_m_per_s": 5.33, "resistivity_times_mean_free_path_1e-16_ohm_m2": 28.5, "lowest_plasma_frequency_eV": 2.99, "highest_plasma_frequency_eV": 3.23, "resistivity_times_mean_free_path_along_best_axis_1e-16_ohm_m2": 27.7, "resistivity_times_mean_free_path_along_worst_axis_1e-16_ohm_m2": 29.6}, "structure": {"cell": {"a": 5.433, "b": 10.657, "c": 8.776}, "sites": [["Sr", "2a", 0, 0, 0], ["Sr", "2b", 0.5, 0, 0.3621], ["Ag", "2a", 0, 0, 0.6185], ["Ag", "4d", 0, 0.1949, 0.3954], ["Ag", "4e", 0.5, 0.1863, 0.9434], ["Al", "2b", 0.5, 0, 0.7494], ["Al", "8f", 0.2503, 0.2132, 0.6676]], "relaxed_in": "r²SCAN", "starting_structure": "a guess, made by putting other elements into another crystal's structure, and relaxing or resizing it with learned potentials"}, "ground_state": {"method": "r²SCAN", "program": "dft", "energy_above_hull_meV_per_atom": 0, "magnetic_order": "none"}, "notes_on_the_results": {"notes": ["The plasma frequency is 3.23 eV along c, 3.19 along a and 2.99 along b, with a root mean square of 3.14. On their own k-mesh, these sums have 0.28 states per eV and atom at the Fermi level.", "The resistivity times λ is 27.7 × 10⁻¹⁶ Ω m² along c, 28.1 along a and 29.6 along b, with a harmonic mean of 28.5.", "The remaining notes are on the crystal's structure and ground state.", "Learned potentials relaxed some other structures of this formula and put them higher, and DFT didn't calculate them, so one may still be lower."]}, "run_times": {"this_property": ["r²SCAN single point with band energies, 5 runs (12 atoms, 192 k-points): from 14 s (bands at 58 k-points) to 38 s (bands at 320 k-points) on 16 vCPUs (AMD EPYC), summing to 2.3 min.", "BoltzTraP2, band interpolation and Boltzmann transport, 3 runs (12 atoms, 5 bands): from 4 s (58 irreducible k-points) to 5 s (360 irreducible k-points) on 4 vCPUs (AMD EPYC), summing to 14 s.", "Together these used 38 vCPU-minutes."]}}